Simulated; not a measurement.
{"material": "I-42m Cu₂CdGeSe₄(001) on C2/c Li₃TaO₄(001)", "family": "junctions of semiconductors and insulators", "design": {"substrate": "Li3TaO4", "film": "Cu2CdGeSe4", "fit": 1}, "method": "One abrupt interface between two stoichiometric slabs in vacuum, at 0 K, with the film strained to the substrate. Indices are on the axes of each space group's standard setting. Each crystal was relaxed beforehand in r²SCAN+rVV10 in VASP. The learned potential PET-MAD ranked its faces and endings, and with D3 chose the arrangement, and but for magnetic metals and some other magnets set the film's thinning and inner displacements and each slab's far face, which DFT holds as they are. r²SCAN+rVV10 in our DFT code (PAW, 480 eV, dipole correction) relaxed up to 6 Å on each side of the interface, and the same atoms of each slab alone, for up to three pairs of endings. The values are those of the pair with the highest work of separation less the cost of its two cuts, which is the potential's less what the bare slabs gain in DFT. Band edges are those of the unstrained bulk crystals in HSE06, plus any spin–orbit shift from r²SCAN in VASP, lined up by the atoms' potentials in each slab's middle, and followed to the interface along any field there.", "check_against_measurements": {"summary": "The valence offsets were compared with published measurements on 103 pairs, whatever face was measured, and the conduction offsets on 40, many of them derived from measured gaps. They were 0.91 and 0.93 eV off (root mean square). Half of the valence offsets were within 0.38 eV, but 19 missed by over 1 eV, and the worst by 3.9 eV. Sorted afterwards, those with a face that is said to be made neutral by a partly filled plane, or with a warning of a field, did no better than predicting no change, and those with a gap of over 6 eV were about 1.2 eV off. The work and the dipole are unchecked. About a fifth of the library was added after this comparison: most of its magnets, ordered alloys and semimetals, every crystal of over 24 atoms, and those with Pr, Nd or a noble gas.", "properties": {"valence offset": {"bar": "missed, with a mean error in a change of 0.92 eV, against a bar of 0.35 and 1.76 for predicting no change", "least_change_taken_as_resolved": "0.95 eV"}, "conduction offset": {"bar": "missed, with a mean error in a change of 0.70 eV, against a bar of 0.35 and 1.42 for predicting no change", "least_change_taken_as_resolved": "0.95 eV"}}}, "warnings": ["Only those faces of Li₃TaO₄ that have small cells were tried, so it may have one of lower energy.", "Nothing tests how far the two crystals would react in time, or whether this interface could be grown. Other faces, endings or oxygen contents can give very different values."], "caution": "Some of these results are doubtful; see the notes after them.", "substrate": {"formula": "Li3TaO4", "space_group": "C2/c", "lattice_lengths_A": [8.431, 8.459, 9.246], "face": "(001)", "cells_in_the_ending": 1, "outer_planes_before_relaxing": "Li₃TaO₄, Li₃TaO₄ at 2.2 Å", "on_the_relaxed_bare_face": "each element's outermost atom lies at a depth of 0.0 Å for O, 0.2 Å for Li and 0.5 Å for Ta", "hse06_gap_eV": 6.16, "r2scan_rvv10_gap_without_spin_orbit_coupling_eV": 5.12, "spin_orbit_coupling_included": true, "bare_ionisation_energy_eV": 7.65, "bare_electron_affinity_eV": 1.49}, "film": {"formula": "Cu2CdGeSe4", "space_group": "I-42m", "lattice_lengths_A": [5.754, 5.754, 11.037], "face": "(001)", "cells_in_the_ending": 1, "outer_planes_before_relaxing": "Cu, Se₂ at 1.3 Å, CdGe at 2.8 Å (the cut goes through a plane of Cu₂, and leaves it partly filled, with Cu)", "on_the_relaxed_bare_face": "each element's outermost atom lies at a depth of 0.0 Å for Cu, 0.0 Å for Se, 1.4 Å for Cd and 1.5 Å for Ge", "note": "The lattice lengths are the unstrained crystal's, and the bare levels the strained film's.", "hse06_gap_eV": 0.83, "r2scan_rvv10_gap_without_spin_orbit_coupling_eV": 0.17, "spin_orbit_coupling_included": true, "bare_ionisation_energy_eV": 5.34, "bare_electron_affinity_eV": 4.52}, "fit": "1 cell of Cu₂CdGeSe₄(001) on 1 of Li₃TaO₄(001), with [010] along [1-10], in 35.7 Å² and 112 atoms; the film is strained by +4.0% and +3.6% in the plane and −5.5% along its normal", "values": {"valence_offset_eV": 2.5, "conduction_offset_eV": -2.83, "work_of_separation_J_per_m2": 0.59, "shortest_distance_across_A": 1.96, "interface_dipole_eV": 0.2, "alignment": "straddling (type I), with the lower conduction edge in Cu₂CdGeSe₄ and the higher valence edge in Cu₂CdGeSe₄"}, "standard_errors": {}, "definitions": {"valence_offset_eV": "The film's valence edge less the substrate's.", "conduction_offset_eV": "The film's conduction edge less the substrate's.", "work_of_separation_J_per_m2": "The energy to part the interface into two relaxed slabs, with the film still strained.", "shortest_distance_across_A": "The shortest distance between an atom of the substrate and one of the film.", "interface_dipole_eV": "How far joining raises the film's levels against the substrate's, from where a common vacuum level puts them."}, "search": ["the learned potential PET-MAD, with D3's dispersion, relaxed 32 placings of 2 pairs of endings, and has a work of separation of 0.63 J/m² for this one", "Li₃TaO₄ ends, before relaxing and in one cell of its face, in Li₃TaO₄, Li₃TaO₄ at 2.2 Å", "Cu₂CdGeSe₄ ends, before relaxing and in one cell of its face, in Cu, Se₂ at 1.3 Å, CdGe at 2.8 Å (the cut goes through a plane of Cu₂, and leaves it partly filled, with Cu)"], "other_endings": ["in the same DFT with Li₃TaO₄ ending in Li₃TaO₄, Li₃TaO₄ at 2.1 Å, which ranks 0.07 J/m² behind: valence offset +2.38 eV, conduction offset −2.95 eV, dipole +0.06 eV and work of separation 0.52 J/m², with a bare ionisation energy of 7.66 eV for Li₃TaO₄ and Cu–O nearest across (its joined cell's furthest atom, of Cu, moved 0.46 Å)"], "bonding": "shortest distance across 1.96 Å (Cu–O, the film's atom first); contacts within 1.17 times their covalent radii and 0.7 Å of both atoms' shortest: Cu–O 2.8 per nm² at 1.96 Å, Se–Li 2.8 per nm² at 2.80 Å, Se–Ta 2.8 per nm² at 2.95 Å", "structure": {"cell_A": [[5.971, 0.0, 0.0], [-0.02, 5.971, 0.0], [0.0, 0.0, 53.76]], "symbols": "Li O O Li Ta O Li O O Li O Ta Li O O Li Li O O Li Ta O Li O O Li O Ta Li O O Li Li O O Li Ta O Li O O Li O Ta Li O O Li Li O O Li Ta O Li O O Li O Ta Li O O Li Li O O Li Ta O Li O O Li O Ta Li O O Li Cu Se Se Cd Ge Se Se Cu Cu Se Se Cd Ge Se Se Cu Cu Se Se Cd Ge Se Se Cu Cu Se Se Cd Ge Se Se Cu", "substrate_atoms": 80, "positions_from_the_learned_potential_A": [[0.89, 2.08, 6.99], [2.51, 0.97, 6.82], [5.02, 3.64, 6.78], [0.33, 5.12, 7.06], [3.94, 2.14, 7.25], [5.27, 0.81, 7.19], [3.65, 5.22, 7.03], [2.32, 3.66, 7.27], [3.72, 2.32, 9.14], [2.14, 0.74, 9.11], [0.76, 5.15, 9.12], [2.02, 3.76, 9.16], [5.52, 0.72, 9.21], [0.84, 2.29, 9.26], [3.63, 5.14, 9.3], [5.2, 3.75, 9.35], [3.7, 2.26, 11.2], [2.34, 3.82, 11.16], [5.17, 0.67, 11.2], [0.76, 2.0, 11.25], [3.71, 5.43, 11.26], [2.32, 0.7, 11.32], [0.73, 5.32, 11.37], [5.14, 3.83, 11.36], [3.8, 5.13, 13.22], [2.24, 3.65, 13.23], [0.67, 2.3, 13.26], [5.22, 3.53, 13.31], [2.23, 1.01, 13.32], [3.79, 2.3, 13.37], [0.64, 5.15, 13.41], [5.23, 0.73, 13.42], [3.73, 5.22, 15.27], [5.3, 3.83, 15.28], [2.18, 0.68, 15.32], [3.47, 2.25, 15.37], [0.94, 5.23, 15.38], [2.18, 3.81, 15.42], [0.83, 2.24, 15.46], [5.33, 0.67, 15.47], [0.63, 5.31, 17.34], [5.13, 3.74, 17.35], [3.78, 2.17, 17.38], [5.02, 0.75, 17.43], [2.48, 3.73, 17.43], [3.77, 5.29, 17.48], [0.66, 2.15, 17.53], [2.22, 0.76, 17.53], [0.72, 5.24, 19.39], [5.32, 0.83, 19.39], [2.16, 3.68, 19.44], [3.73, 4.97, 19.48], [0.74, 2.44, 19.49], [5.29, 3.68, 19.54], [3.72, 2.33, 19.57], [2.16, 0.85, 19.58], [0.82, 2.14, 21.44], [5.23, 0.65, 21.45], [3.64, 5.28, 21.48], [2.24, 0.55, 21.54], [5.19, 3.98, 21.55], [0.8, 5.29, 21.6], [3.62, 2.16, 21.64], [2.24, 3.72, 21.62], [0.77, 2.23, 23.56], [2.33, 0.84, 23.5], [5.13, 3.67, 23.54], [0.47, 5.23, 23.58], [3.94, 2.21, 23.62], [5.18, 0.81, 23.65], [3.81, 5.22, 23.72], [2.3, 3.67, 23.7], [3.62, 2.31, 25.55], [2.2, 0.75, 25.54], [0.78, 5.15, 25.58], [2.07, 3.79, 25.61], [5.55, 0.76, 25.67], [0.84, 2.33, 25.69], [3.59, 5.08, 25.77], [5.2, 3.81, 25.61], [0.83, 2.14, 46.98], [2.56, 0.71, 46.97], [5.07, 3.57, 46.97], [0.82, 5.13, 45.56], [3.81, 2.15, 45.51], [5.19, 0.78, 44.07], [2.44, 3.52, 44.07], [3.81, 5.13, 42.91], [0.83, 2.14, 42.91], [5.43, 3.75, 41.74], [2.2, 0.53, 41.74], [3.81, 2.14, 40.3], [0.82, 5.13, 40.3], [2.19, 3.76, 38.87], [5.44, 0.53, 38.87], [0.83, 2.14, 37.69], [3.81, 5.13, 37.7], [2.45, 0.77, 36.52], [5.18, 3.51, 36.53], [0.81, 5.13, 35.09], [3.81, 2.15, 35.09], [5.19, 0.78, 33.65], [2.44, 3.52, 33.65], [3.81, 5.13, 32.49], [0.82, 2.16, 32.48], [5.41, 3.77, 31.31], [2.19, 0.52, 31.33], [3.84, 2.06, 29.9], [0.79, 5.15, 29.87], [2.2, 3.73, 28.53], [5.56, 0.64, 28.45], [3.83, 5.24, 27.73]], "relaxed_positions_A": [[0.89, 2.08, 6.99], [2.51, 0.97, 6.82], [5.02, 3.64, 6.78], [0.33, 5.12, 7.06], [3.94, 2.14, 7.25], [5.27, 0.81, 7.19], [3.65, 5.22, 7.03], [2.32, 3.66, 7.27], [3.72, 2.32, 9.14], [2.14, 0.74, 9.11], [0.76, 5.15, 9.12], [2.02, 3.76, 9.16], [5.52, 0.72, 9.21], [0.84, 2.29, 9.26], [3.63, 5.14, 9.3], [5.2, 3.75, 9.35], [3.7, 2.26, 11.2], [2.34, 3.82, 11.16], [5.17, 0.67, 11.2], [0.76, 2.0, 11.25], [3.71, 5.43, 11.26], [2.32, 0.7, 11.32], [0.73, 5.32, 11.37], [5.14, 3.83, 11.36], [3.8, 5.13, 13.22], [2.24, 3.65, 13.23], [0.67, 2.3, 13.26], [5.22, 3.53, 13.31], [2.23, 1.01, 13.32], [3.79, 2.3, 13.37], [0.64, 5.15, 13.41], [5.23, 0.73, 13.42], [3.73, 5.22, 15.27], [5.3, 3.83, 15.28], [2.18, 0.68, 15.32], [3.47, 2.25, 15.37], [0.94, 5.23, 15.38], [2.18, 3.81, 15.42], [0.83, 2.24, 15.46], [5.33, 0.67, 15.47], [0.63, 5.31, 17.34], [5.13, 3.74, 17.35], [3.78, 2.17, 17.38], [5.02, 0.75, 17.43], [2.48, 3.73, 17.43], [3.77, 5.29, 17.48], [0.66, 2.15, 17.53], [2.22, 0.76, 17.53], [0.72, 5.24, 19.39], [5.32, 0.83, 19.39], [2.16, 3.68, 19.44], [3.73, 4.97, 19.48], [0.74, 2.44, 19.49], [5.29, 3.68, 19.54], [3.72, 2.33, 19.57], [2.16, 0.85, 19.58], [0.82, 2.14, 21.45], [5.23, 0.66, 21.45], [3.64, 5.29, 21.49], [2.24, 0.55, 21.54], [5.19, 3.98, 21.55], [0.8, 5.29, 21.6], [3.63, 2.16, 21.65], [2.24, 3.72, 21.62], [0.77, 2.23, 23.56], [2.33, 0.84, 23.51], [5.14, 3.67, 23.55], [0.48, 5.23, 23.59], [3.94, 2.21, 23.62], [5.19, 0.82, 23.66], [3.81, 5.23, 23.71], [2.3, 3.67, 23.7], [3.63, 2.32, 25.56], [2.2, 0.76, 25.56], [0.79, 5.15, 25.6], [2.07, 3.79, 25.61], [5.54, 0.76, 25.69], [0.85, 2.34, 25.69], [3.59, 5.09, 25.77], [5.2, 3.8, 25.63], [0.82, 2.13, 47.03], [2.55, 0.7, 47.02], [5.06, 3.56, 47.02], [0.81, 5.12, 45.61], [3.8, 2.14, 45.56], [5.18, 0.77, 44.12], [2.43, 3.51, 44.12], [3.8, 5.12, 42.96], [0.82, 2.13, 42.96], [5.42, 3.74, 41.79], [2.19, 0.52, 41.79], [3.8, 2.13, 40.35], [0.81, 5.12, 40.35], [2.18, 3.75, 38.92], [5.43, 0.52, 38.92], [0.82, 2.13, 37.74], [3.8, 5.12, 37.75], [2.44, 0.76, 36.57], [5.17, 3.5, 36.58], [0.8, 5.12, 35.14], [3.8, 2.13, 35.14], [5.18, 0.77, 33.7], [2.43, 3.51, 33.7], [3.79, 5.13, 32.53], [0.82, 2.14, 32.52], [5.41, 3.75, 31.36], [2.18, 0.51, 31.37], [3.84, 2.07, 29.95], [0.78, 5.13, 29.92], [2.17, 3.69, 28.55], [5.51, 0.59, 28.49], [3.79, 5.19, 27.73]], "largest_force_eV_per_A": 0.075}, "notes_on_the_results": {"known_limit": "Our DFT code often warns that a k-mesh, which is shifted off Γ, lacks the crystal's symmetry. For 107 bulk crystals with that warning, the HSE06 gaps were within 0.1 eV of VASP's. Its effect on the slabs is untested. ", "warnings": ["Cu₂CdGeSe₄'s bare levels, and so the dipole, are those of its partly filled plane, and may be far from a real surface's. So may the line-up, where the crystals hardly bond."]}, "run_times": ["structure search with the learned potential PET-MAD and D3 (112 atoms): 257 s on 16 vCPUs (AMD EPYC).", "r²SCAN+rVV10 potentials and edges of a bulk crystal in our DFT code, 2 runs (8 to 32 atoms): 15 to 25 s each on 16 vCPUs (AMD EPYC).", "HSE06 band edges of a bulk crystal in our DFT code (32 atoms): 13 s on 60 vCPUs (AMD EPYC).", "HSE06 band edges of a bulk crystal in our DFT code (8 atoms): 19 s on 16 vCPUs (AMD EPYC).", "r²SCAN+rVV10 relaxation of a slab in our DFT code, 5 runs (32 to 112 atoms): 51 to 1,381 s each on 16 vCPUs (AMD EPYC, Intel Xeon).", "r²SCAN+rVV10 single point of a slab in our DFT code, 5 runs (32 to 112 atoms): 33 to 182 s each on 16 vCPUs (AMD EPYC, Intel Xeon)."]}